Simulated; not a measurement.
{"formula": "BaTe3O8", "space_group": "C2/c", "property": "effective masses", "method": {"name": "r²SCAN without spin–orbit coupling or phonons, as the bare bands' conductivity masses, averaged over each edge's carriers at 300 K", "program": "The DFT code and BoltzTraP2 26.3.1", "known_error": "We have no test on bands as narrow as its holes', whose masses depend strongly on the functional, and whose real carriers often hop as small polarons, while in our tests the electrons' masses of 12 semiconductors were 8% off HSE06's."}, "notes": ["A carrier's mass is the harmonic mean over directions.", "The distance to the next band is the least at one k-point, among the states within 0.1 eV of the edge.", "Spin–orbit coupling on its heavy atoms can change the masses markedly.", "Coordinates of k are in the reciprocal axes of the conventional cell.", "The remaining notes are on the crystal's structure and ground state.", "The gap in r²SCAN is typically 20 to 30% too narrow, by our tests."], "caution": "The crystal's structure or ground state is in some doubt; see the notes after the results.", "structure": {"cell": {"a": 13.281, "b": 6.338, "c": 10.014, "beta": 115.09}, "sites": [["Ba", "4e", 0, 0.4436, 0.25], ["Te", "4a", 0, 0, 0], ["Te", "8f", 0.2076, 0.0958, 0.8578], ["O", "8f", 0.0853, 0.1919, 0.6641], ["O", "8f", 0.0863, 0.2267, 0.1018], ["O", "8f", 0.1039, 0.0648, 0.406], ["O", "8f", 0.1943, 0.3813, 0.907]], "relaxed_in": "r²SCAN", "starting_structure": "a guess, made by putting other elements into another crystal's structure, and relaxing or resizing it with learned potentials"}, "values": {"electron_mass_mₑ": 0.75, "electron_masses_by_direction_mₑ": {"at 9° from the normal to the bc plane": 0.43, "at 9° from c": 1.1, "along b": 1.4}, "electron_density_of_states_mass_mₑ": 1.1, "effective_density_of_conduction_states_at_300_K_per_cm3": 2.8e+19, "conduction_bottom_at": "zone-boundary point k = (1, 0, 0)", "distance_to_the_next_conduction_band_eV": 0.1, "hole_mass_mₑ": 3.1, "hole_masses_by_direction_mₑ": {"at 2° from a": 1.6, "along b": 5.6, "at 2° from the normal to the ab plane": 6.3}, "hole_density_of_states_mass_mₑ": 4.5, "effective_density_of_valence_states_at_300_K_per_cm3": 2.4e+20, "valence_top_at": "near k = (0.93, 0, −0.15)", "distance_to_the_next_valence_band_eV": 0.0}, "ground_state": {"method": "r²SCAN", "program": "dft", "energy_above_hull_meV_per_atom": 17, "magnetic_order": "none"}, "notes_on_the_results": {"notes": ["The remaining notes are on the crystal's structure and ground state.", "Another structure of this formula, one built by analogy in space group P4_2/m, lies 7 meV per atom below the crystal."]}, "run_times": {"this_property": ["r²SCAN single point with band energies, 6 runs (24 atoms, 30 k-points): from 8 s (bands at 67 k-points) to 47 s (bands at 320 k-points) on 16 vCPUs (AMD EPYC), summing to 3.1 min.", "r²SCAN single point with band energies (24 atoms, 30 k-points, bands at 1 k-point): 12 s on 4 vCPUs (AMD EPYC).", "BoltzTraP2, band interpolation and Boltzmann transport (24 atoms, 8 bands, 632 irreducible k-points): 38 s on 4 vCPUs (AMD EPYC).", "Together these used 53 vCPU-minutes."]}}